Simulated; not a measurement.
{"film": "amorphous In–Ga oxide (In:Ga = 2:1)", "defect": "two H in an oxygen vacancy", "series": "Pairs of H in oxygen vacancies in amorphous In–Ga oxide (In:Ga = 2:1), from site to site", "method": "Plane-wave PAW DFT in our DFT code, at the one k-point (¼, ¼, ¼) and at the film's own fixed lattice. r²SCAN found the structures, with the middle of a smooth cutoff at 330 eV in the searches and then at 540 eV. HSE06, DD-PBE0 and HISS are single points at those structures, at 510 eV. DD-PBE0 has 1/ε∞ = 0.259 of exact exchange, by the film's calculated ε∞, and HISS is a double range-separated hybrid. An even number of electrons was relaxed without spin, and then tested for a lower magnetic state in r²SCAN, but in the hybrids only at saddles with a narrow gap. \"HSE06, relaxed\" is no single point, but has each structure converged again in HSE06. At each charge DFT relaxed starting structures about the site, and for a full shell that stayed there a learned potential proposed more. The lowest form at the site was taken, which needn't be the lowest in the cell. Where hops were searched, it then settled, step by step, into any lower minimum that it reaches with its electrons kept, either over less than 0.2 eV or, if that minimum is no hop away, by a way no higher than its lowest hop. Values are for the settled form unless they say otherwise. At charge 0 only forms with both H on metals were searched, and others may lie lower. At +2, which was searched less widely, the pair is H₂, or one H on metal with a hydroxyl near it. A hop moves an O or H by over 1.5 Å to another site, or changes what an H is bonded to. It keeps any trapped electrons at every minimum and saddle on its way, and in r²SCAN has a barrier back of at least 0.15 eV. Its barrier is r²SCAN's highest saddle over the start, with no zero-point energy or correction for images. Where it has several, those within 0.1 eV of that one were tested too, and some lower ones, as where its prefactor is large. Its rate adds the waiting time over any of them that lengthens the wait by a quarter or more in some method. An untested one may still be the slowest. A rate is along that one way, and counts no time in any minimum but the start. A hop's end may fall further. A single hop may be undone, so these aren't the activation energies of diffusion. Climbing-image nudged elastic bands (NEBs) ran towards the likeliest neighbouring minima. A saddle was sought at each hump, and any that converged was relaxed down both sides, until saddles, or NEBs with no hump, joined the two ends, or a few rounds had run. The lowest hops found are given, with each sort of end in turn. Rates are from harmonic transition-state theory with quantum modes and no thermal expansion, times Skodje and Truhlar's tunnelling factor for a parabolic barrier. A prefactor is one saddle's rate divided by exp(−barrier/kT), so it includes the zero-point energy, which the barrier leaves out. Every method's rate has r²SCAN's prefactor, in which any other mode within 15 cm⁻¹ of zero counts as 15. The modes are the whole cell's, at the lower cutoff. Structures and charges are r²SCAN's. In, Ga and Zn count as bonded to O within 2.65, 2.35 and 2.5 Å, and to H within 2.45, 2.2 and 2.25. A bond to O is broken or made if it passes that by 0.15 Å on both sides. Coordinates are in Å from the O, the vacant site, the H or the middle of two H.", "film's_making": "The film is modelled by 8 cubic, periodic and stoichiometric cells of 180 atoms, with no surface and no hydrogen of their own. A learned potential cooled each from a melt, at 10 K/ps from 1,900 to 700 K, at no pressure. r²SCAN relaxed the cells to zero pressure, though a cube keeps a shear stress of about 1 GPa, and aged them: it put a vacancy (neutral, and +2) or a proton at each O, or a hydride beside each metal atom, relaxed, undid that and relaxed again, and kept any form that was over 0.04 eV lower with no O–O or metal–metal bond. A wider search can still find lower ones. A sputtered or ALD film isn't made so, and its structure may differ.", "known_errors": "At 34 sites r²SCAN's search was repeated with twice the effort and another seed. Of their 50 lowest barriers, 37 stayed within 0.05 eV. The rest moved by a median of 24%, and three several-fold, mostly as the defect began in another form. At the full cutoff and with opposite finite differences, 12 hops' r²SCAN prefactors moved by 0.08 of a decade (root mean square; 20%), but the harmonic approximation itself wasn't tested. Converged again in cells eight times as large, in r²SCAN at the lower cutoff, 61 barriers moved by 0.10 eV (root mean square; 12% of their mean), and most where the defect rearranges the film widely. Nine more had saddles whose filled level lay over r²SCAN's conduction edge or within 0.3 eV of it, and at least four of those ionised. Even with their electrons kept at the defect, the nine fell by 25% on average (17% in HSE06 at those structures), and two by over 75%. At the same structures, 31 r²SCAN barriers differed in VASP by 0.05 eV (root mean square; 6%). Against the RPA at the same structures, 36 barriers of defects with H were on average 12% lower in r²SCAN, and 7 to 8% in HSE06 and DD-PBE0, while HISS's scattered by 12%. For 24 of bare vacancies, the root mean square difference was 5% in HSE06 and DD-PBE0, 10% in r²SCAN and 14% in HISS.", "lab_check": "We found no measured barrier or rate that is known to be this defect's, so these values are unchecked. Models of films' anneals and transistors' drift that were built on like calculations have missed their tests against measurements.", "cell": {"atoms": "In48 Ga24 O108", "side_Å": 13.15, "film's_density_g/cm³": 6.44}, "site": "cell 2, site 149 (In4), an O that was chosen at random, apart from its cell's others", "charges": [{"charge": "0", "start": {"vacant_O_site_in_the_perfect_film": {"its_metals_(and_how_many_O_each_has)": "In at 2.08 Å (6 O), In at 2.14 Å (6 O), In at 2.15 Å (6 O), In at 2.40 Å (7 O)", "Bader_charge_e": -1.29, "electron's_potential_energy_over_the_mean_at_O_eV": 0.27}, "hydrogen_is": "two H on metals", "hydrogen": [{"nearest_O_Å": 2.651, "its_metals": "In at 1.86 Å (5 O), In at 2.13 Å (5 O)", "other_H_Å": 2.538, "Bader_charge_e": -0.48}, {"nearest_O_Å": 2.41, "its_metals": "In at 1.95 Å (5 O), In at 2.14 Å (4 O), In at 2.30 Å (6 O)", "other_H_Å": 2.538, "Bader_charge_e": -0.51}]}, "search": "61 relaxations at neighbouring places, 15 NEBs and 20 saddles", "ionising": "It can give electrons to the conduction band, as it becomes one H on metal and a hydroxyl. In r²SCAN the lowest such way found has its top 0.81 eV over the start. That is only an upper bound, and has no rate, since the band lies well over its true edge at this k-point. That way is lower than any hop that was found at this charge, so in r²SCAN it would probably ionise first.", "hops": [{"hop": "H moves among the metals", "saddles_on_the_way": 1, "H_moves_Å": [0.34, 2.81], "film's_change": {"furthest_move": "O by 0.78 Å", "move_over_0.5_Å": "1 O", "bonds_made": "1 In–O"}, "saddle": {"its_unstable_mode_moves_most": "H", "hydrogen": [{"nearest_O_Å": 2.502, "its_metals": "In at 1.89 Å (5 O), In at 1.96 Å (5 O)", "other_H_Å": 3.741, "Bader_charge_e": -0.44}, {"nearest_O_Å": 2.35, "its_metals": "In at 1.86 Å (4 O), In at 2.17 Å (5 O), In at 2.30 Å (5 O)", "other_H_Å": 3.741, "Bader_charge_e": -0.43}], "atoms_within_3.5_Å_of_the_moving_H_xyz": "H 0.00 0.00 0.00; In -0.24 1.40 1.21; In 0.40 -2.00 0.73; In 1.76 0.68 -1.32; O 1.84 1.32 0.65; O -1.49 -1.86 -0.24; O -2.20 0.92 0.34; O 1.79 -1.50 -0.81; Ga -2.96 -0.98 0.72; O 1.13 -0.29 -3.06; O -0.44 0.89 3.23; O -0.27 -1.99 2.72", "imaginary_wavenumber_cm⁻¹": 367}, "end": {"hydrogen_is": "two H on metals", "hydrogen": [{"nearest_O_Å": 2.367, "its_metals": "In at 1.87 Å (5 O), In at 1.90 Å (5 O)", "other_H_Å": 4.318, "Bader_charge_e": -0.41}, {"nearest_O_Å": 2.417, "its_metals": "In at 1.78 Å (5 O), In at 1.82 Å (4 O)", "other_H_Å": 4.318, "Bader_charge_e": -0.44}]}, "end_over_the_start_eV": {"r²SCAN": 0.73, "HSE06": 0.64, "DD-PBE0": 0.64, "HISS": 0.53, "HSE06, relaxed": 0.64}, "barrier_eV": {"r²SCAN": 0.95, "HSE06": 0.89, "DD-PBE0": 0.9, "HISS": 0.87, "HSE06, relaxed": 0.89}, "barrier's_range_across_methods": {"eV": 0.08, "percent_of_their_mean": 9}, "zero-point_change_eV": 0.01, "rates": {"100 °C": {"prefactor_THz": 8.7, "log10_of_the_rate_per_second": {"r²SCAN": 0.1, "HSE06": 0.9, "DD-PBE0": 0.8, "HISS": 1.1, "HSE06, relaxed": 0.9}, "range_in_decades": 1.0, "H's_rate_over_D's": 1.2}, "250 °C": {"prefactor_THz": 9.8, "log10_of_the_rate_per_second": {"r²SCAN": 3.8, "HSE06": 4.4, "DD-PBE0": 4.4, "HISS": 4.6, "HSE06, relaxed": 4.4}, "range_in_decades": 0.7, "H's_rate_over_D's": 1.3}, "400 °C": {"prefactor_THz": 10.0, "log10_of_the_rate_per_second": {"r²SCAN": 5.9, "HSE06": 6.3, "DD-PBE0": 6.3, "HISS": 6.5, "HSE06, relaxed": 6.3}, "range_in_decades": 0.6, "H's_rate_over_D's": 1.3}}}, {"hop": "H moves among the metals", "saddles_on_the_way": 2, "H_moves_Å": [0.63, 2.44], "film's_change": {"furthest_move": "O by 1.83 Å", "move_over_0.5_Å": "3 O, 1 Ga and 1 In", "bonds_broken": "4 In–O and 3 Ga–O", "bonds_made": "5 In–O and 2 Ga–O"}, "saddle": {"its_unstable_mode_moves_most": "O", "hydrogen": [{"nearest_O_Å": 2.53, "its_metals": "In at 1.80 Å (5 O), In at 1.93 Å (5 O)", "other_H_Å": 1.774, "Bader_charge_e": -0.42}, {"nearest_O_Å": 2.435, "its_metals": "In at 1.77 Å (5 O), In at 1.98 Å (5 O)", "other_H_Å": 1.774, "Bader_charge_e": -0.41}], "moving_O's_metals": "In at 2.04 Å (6 O), In at 2.05 Å (5 O)", "atoms_within_3.5_Å_of_the_moving_O_xyz": "O 0.00 0.00 0.00; In -1.50 0.55 -1.27; In 1.19 0.90 1.40; H 2.09 1.34 -0.30; O -0.50 -2.70 -0.12; In 2.54 -0.13 -1.18; Ga -2.00 -2.03 0.84; O -2.75 -1.22 -0.68; O 2.93 -0.47 1.08; In 1.36 -2.79 0.88; O -0.86 -0.84 -3.00; O -0.42 1.85 -2.71; O 0.61 0.09 3.28; O -2.84 1.85 0.00; O 0.13 2.54 2.26; O -2.46 -0.92 2.25", "imaginary_wavenumber_cm⁻¹": 164}, "end": {"hydrogen_is": "two H on metals", "hydrogen": [{"nearest_O_Å": 2.541, "its_metals": "In at 1.86 Å (5 O), In at 1.88 Å (5 O)", "other_H_Å": 2.06, "Bader_charge_e": -0.44}, {"nearest_O_Å": 2.362, "its_metals": "In at 1.83 Å (6 O), In at 2.32 Å (5 O), In at 2.35 Å (5 O)", "other_H_Å": 2.06, "Bader_charge_e": -0.48}]}, "end_over_the_start_eV": {"r²SCAN": 0.81, "HSE06": 0.72, "DD-PBE0": 0.71, "HISS": 0.63, "HSE06, relaxed": 0.72}, "barrier_eV": {"r²SCAN": 1.11, "HSE06": 1.03, "DD-PBE0": 1.04, "HISS": 0.97, "HSE06, relaxed": 1.04}, "barrier's_range_across_methods": {"eV": 0.14, "percent_of_their_mean": 13}, "zero-point_change_eV": 0.05, "rates": {"100 °C": {"prefactor_THz": 3.8, "log10_of_the_rate_per_second": {"r²SCAN": -2.4, "HSE06": -1.3, "DD-PBE0": -1.4, "HISS": -0.5, "HSE06, relaxed": -1.5}, "range_in_decades": 1.9, "H's_rate_over_D's": 0.7}, "250 °C": {"prefactor_THz": 6.1, "log10_of_the_rate_per_second": {"r²SCAN": 2.1, "HSE06": 2.9, "DD-PBE0": 2.8, "HISS": 3.4, "HSE06, relaxed": 2.7}, "range_in_decades": 1.3, "H's_rate_over_D's": 0.8}, "400 °C": {"prefactor_THz": 7.7, "log10_of_the_rate_per_second": {"r²SCAN": 4.6, "HSE06": 5.2, "DD-PBE0": 5.1, "HISS": 5.6, "HSE06, relaxed": 5.1}, "range_in_decades": 1.0, "H's_rate_over_D's": 0.9}}}, {"hop": "from two H on metals to one H on metal and a hydroxyl", "saddles_on_the_way": 2, "H_moves_Å": [0.26, 2.42], "film's_change": {"furthest_move": "In by 0.81 Å", "move_over_0.5_Å": "1 In, 1 Ga and 7 O", "bonds_broken": "7 In–O and 2 Ga–O", "bonds_made": "4 In–O and 1 Ga–O"}, "saddle": {"its_unstable_mode_moves_most": "H", "hydrogen": [{"nearest_O_Å": 2.824, "its_metals": "In at 1.93 Å (5 O), In at 2.16 Å (5 O)", "other_H_Å": 2.312, "Bader_charge_e": -0.5}, {"nearest_O_Å": 1.447, "next_O_Å": 2.74, "between_those_O_Å": 3.23, "nearest_O's_metals": "Ga at 1.93 Å (5 O), In at 2.09 Å (5 O), In at 2.23 Å (5 O)", "its_metals": "In at 1.78 Å (4 O), In at 2.30 Å (5 O)", "other_H_Å": 2.312, "Bader_charge_e": -0.04}], "atoms_within_3.5_Å_of_the_moving_H_xyz": "H 0.00 0.00 0.00; O 0.08 0.87 -1.15; In 0.40 -1.61 0.64; In -1.25 -0.81 -1.75; H 0.01 1.19 1.98; In -1.07 2.23 -0.06; O 0.10 -2.35 -1.41; Ga 1.90 0.95 -1.80; O -2.57 0.68 -0.85; O 2.53 1.26 0.04; O 2.64 -1.83 0.69; O 0.53 -1.67 2.82; In 1.59 2.29 1.87; In -1.01 -0.26 3.21", "imaginary_wavenumber_cm⁻¹": 860}, "end": {"hydrogen_is": "one H on metal and a hydroxyl", "hydrogen": [{"nearest_O_Å": 2.796, "its_metals": "In at 1.92 Å (5 O), In at 2.33 Å (5 O)", "other_H_Å": 2.13, "Bader_charge_e": -0.52}, {"nearest_O_Å": 0.974, "next_O_Å": 2.17, "between_those_O_Å": 2.59, "nearest_O's_metals": "Ga at 2.02 Å (5 O), In at 2.23 Å (5 O), In at 2.33 Å (5 O)", "other_H_Å": 2.13, "Bader_charge_e": 0.54}], "trapped_electrons": {"of_the_highest_filled_level": "In with 4 O has 25% (and gains 0.91 e), In with 5 O has 6% (and gains 0.17 e)", "closest_of_those_metals": "In–In at 2.75 Å, against 3.00 in the perfect film"}}, "end_over_the_start_eV": {"r²SCAN": 0.64, "HSE06": 0.56, "DD-PBE0": 0.58, "HISS": 0.68, "HSE06, relaxed": 0.56}, "barrier_eV": {"r²SCAN": 1.38, "HSE06": 1.36, "DD-PBE0": 1.39, "HISS": 1.46, "HSE06, relaxed": 1.39}, "barrier's_range_across_methods": {"eV": 0.1, "percent_of_their_mean": 7}, "zero-point_change_eV": -0.05, "rates": {"100 °C": {"prefactor_THz": 190.0, "log10_of_the_rate_per_second": {"r²SCAN": -4.3, "HSE06": -4.1, "DD-PBE0": -4.4, "HISS": -5.4, "HSE06, relaxed": -4.5}, "range_in_decades": 1.3, "H's_rate_over_D's": 2.1}, "250 °C": {"prefactor_THz": 120.0, "log10_of_the_rate_per_second": {"r²SCAN": 0.8, "HSE06": 0.9, "DD-PBE0": 0.7, "HISS": 0.0, "HSE06, relaxed": 0.7}, "range_in_decades": 0.9, "H's_rate_over_D's": 1.7}, "400 °C": {"prefactor_THz": 96.0, "log10_of_the_rate_per_second": {"r²SCAN": 3.7, "HSE06": 3.8, "DD-PBE0": 3.6, "HISS": 3.0, "HSE06, relaxed": 3.6}, "range_in_decades": 0.7, "H's_rate_over_D's": 1.5}}, "notes": ["At the end, in r²SCAN, the highest filled level lies over the conduction edge or within 0.3 eV of it, so in a larger cell the band may take its electrons."]}]}], "note_on_the_runs": "A run of rough relaxations has up to four, with the time of all and the steps of the longest.", "run_times": ["rough r²SCAN relaxations of a search, in our DFT code, 16 runs (181 atoms): 494 to 2,994 s each on 4 vCPUs (AMD EPYC, Intel Xeon).", "rough r²SCAN bands, with their saddles and descents, in our DFT code, 15 runs (181 atoms): 548 to 3,984 s each on 8 vCPUs (AMD EPYC, Intel Xeon).", "r²SCAN saddle search and single point, in our DFT code, 4 runs (181 atoms): 332 to 2,441 s each on 8 vCPUs (Intel Xeon).", "single points in HSE06, DD-PBE0, HISS, with the search for lower states, in our DFT code, 6 runs (181 atoms): 50 to 139 s each on one H100.", "HSE06 saddle search and single point, in our DFT code, 3 runs (181 atoms): 33 to 39 s each on one H100.", "r²SCAN relaxation and single point, in our DFT code, 3 runs (181 atoms): 385 to 2,278 s each on 8 vCPUs (Intel Xeon).", "HSE06 relaxation and single point, in our DFT code, 3 runs (181 atoms): 23 to 30 s each on one H100.", "the whole cell's rough r²SCAN force constants, by finite differences, in our DFT code, 4 runs (181 atoms): 217 to 262 s each on one H100."]}